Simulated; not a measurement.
{"film": "amorphous InGaZnO₄ (cooled at 3 K/ps)", "defect": "an oxygen vacancy", "series": "Oxygen vacancies in amorphous InGaZnO₄ (cooled at 3 K/ps), from site to site", "method": "Plane-wave PAW DFT in our DFT code, at the one k-point (¼, ¼, ¼) and at the film's own fixed lattice. r²SCAN found the structures, with the middle of a smooth cutoff at 330 eV in the searches and then at 540 eV. HSE06, DD-PBE0 and HISS are single points at those structures, at 510 eV. DD-PBE0 has 1/ε∞ = 0.275 of exact exchange, by the film's calculated ε∞, and HISS is a double range-separated hybrid. An even number of electrons was relaxed without spin, and then tested for a lower magnetic state in r²SCAN, but in the hybrids only at saddles with a narrow gap. \"HSE06, relaxed\" is no single point, but has each structure converged again in HSE06. At each charge DFT relaxed starting structures about the site, and for a full shell that stayed there a learned potential proposed more. The lowest form at the site was taken, which needn't be the lowest in the cell. Where hops were searched, it then settled, step by step, into any lower minimum that it reaches with its electrons kept, either over less than 0.2 eV or, if that minimum is no hop away, by a way no higher than its lowest hop. Values are for the settled form unless they say otherwise. A vacancy lies at that O site of the perfect film which is left over when all O are matched to those by the least movement, so it can move while trapped electrons stay on some of the same metals. An ionised one often settles at another site, and its main level then includes that move. Annealing, which wasn't done, would let an ionised one find lower sites and the glass close up further about it, and so raise its levels. A hop moves an O or H by over 1.5 Å to another site, or changes what an H is bonded to. It keeps any trapped electrons at every minimum and saddle on its way, and in r²SCAN has a barrier back of at least 0.15 eV. Its barrier is r²SCAN's highest saddle over the start, with no zero-point energy or correction for images. Where it has several, those within 0.1 eV of that one were tested too, and some lower ones, as where its prefactor is large. Its rate adds the waiting time over any of them that lengthens the wait by a quarter or more in some method. An untested one may still be the slowest. A rate is along that one way, and counts no time in any minimum but the start. A hop's end may fall further. A single hop may be undone, so these aren't the activation energies of diffusion. Climbing-image nudged elastic bands (NEBs) ran towards the likeliest neighbouring minima. A saddle was sought at each hump, and any that converged was relaxed down both sides, until saddles, or NEBs with no hump, joined the two ends, or a few rounds had run. The lowest hops found are given, with each sort of end in turn. Rates are from harmonic transition-state theory with quantum modes and no thermal expansion, times Skodje and Truhlar's tunnelling factor for a parabolic barrier. A prefactor is one saddle's rate divided by exp(−barrier/kT), so it includes the zero-point energy, which the barrier leaves out. Every method's rate has r²SCAN's prefactor, in which any other mode within 15 cm⁻¹ of zero counts as 15. The modes are the whole cell's, at the lower cutoff. Structures and charges are r²SCAN's. In, Ga and Zn count as bonded to O within 2.65, 2.35 and 2.5 Å, and to H within 2.45, 2.2 and 2.25. A bond to O is broken or made if it passes that by 0.15 Å on both sides. Coordinates are in Å from the O, the vacant site, the H or the middle of two H.", "film's_making": "The film is modelled by 8 cubic, periodic and stoichiometric cells of 168 atoms, with no surface and no hydrogen of their own. A learned potential cooled each from a melt, at 3 K/ps from 1,900 to 700 K, at no pressure. r²SCAN relaxed the cells to zero pressure, though a cube keeps a shear stress of about 1 GPa, and aged them: it put a vacancy (neutral, and +2) or a proton at each O, or a hydride beside each metal atom, relaxed, undid that and relaxed again, and kept any form that was over 0.04 eV lower with no O–O or metal–metal bond. A wider search can still find lower ones. A sputtered or ALD film isn't made so, and its structure may differ.", "known_errors": "At 34 sites r²SCAN's search was repeated with twice the effort and another seed. Of their 50 lowest barriers, 37 stayed within 0.05 eV. The rest moved by a median of 24%, and three several-fold, mostly as the defect began in another form. At the full cutoff and with opposite finite differences, 12 hops' r²SCAN prefactors moved by 0.08 of a decade (root mean square; 20%), but the harmonic approximation itself wasn't tested. Converged again in cells eight times as large, in r²SCAN at the lower cutoff, 61 barriers moved by 0.10 eV (root mean square; 12% of their mean), and most where the defect rearranges the film widely. Nine more had saddles whose filled level lay over r²SCAN's conduction edge or within 0.3 eV of it, and at least four of those ionised. Even with their electrons kept at the defect, the nine fell by 25% on average (17% in HSE06 at those structures), and two by over 75%. At the same structures, 31 r²SCAN barriers differed in VASP by 0.05 eV (root mean square; 6%). Against the RPA at the same structures, 36 barriers of defects with H were on average 12% lower in r²SCAN, and 7 to 8% in HSE06 and DD-PBE0, while HISS's scattered by 12%. For 24 of bare vacancies, the root mean square difference was 5% in HSE06 and DD-PBE0, 10% in r²SCAN and 14% in HISS. ", "lab_check": "We found no measured barrier or rate that is known to be this defect's, so these values are unchecked. Models of films' anneals and transistors' drift that were built on like calculations have missed their tests against measurements.", "cell": {"atoms": "In24 Ga24 Zn24 O96", "side_Å": 12.9, "film's_density_g/cm³": 5.88}, "site": "cell 6, site 91 (InGaZn), an O that was chosen at random, apart from its cell's others", "charges": [{"charge": "+2", "start": {"vacant_O_site_in_the_perfect_film,_which_isn't_the_chosen_one": {"its_metals_(and_how_many_O_each_has)": "Ga at 1.96 Å (5 O), Zn at 2.04 Å (4 O), In at 2.09 Å (5 O), In at 2.47 Å (6 O)", "Bader_charge_e": -1.31, "electron's_potential_energy_over_the_mean_at_O_eV": 0.54}}, "search": "20 relaxations at neighbouring places, 58 NEBs and 52 saddles, after pooling with another search in this cell", "hops": [{"hop": "the vacancy moves", "saddles_on_the_way": 6, "at_the_highest": "a rearrangement on the way", "film's_change": {"furthest_move": "O by 1.68 Å", "move_over_0.5_Å": "16 O, 1 In and 2 Ga", "bonds_broken": "3 In–O, 1 Ga–O and 2 Zn–O", "bonds_made": "5 In–O, 1 Ga–O and 2 Zn–O"}, "saddle": {"its_unstable_mode_moves_most": "O", "moving_O's_metals": "Ga at 1.79 Å (4 O), In at 2.03 Å (5 O)", "atoms_within_3.5_Å_of_the_moving_O_xyz": "O 0.00 0.00 0.00; Ga -0.42 0.85 1.52; In -1.08 0.01 -1.72; Zn 2.34 1.30 -0.96; O 0.90 0.69 2.76; O -2.05 0.45 2.26; O -0.75 2.72 1.32; O -0.02 -1.78 -2.56; O 0.76 -3.03 0.16; O 0.14 1.04 -3.04; O -2.36 1.74 -1.39; In -1.13 -2.85 1.13; O 2.66 -0.24 -2.14; Ga -1.78 3.00 -0.24", "imaginary_wavenumber_cm⁻¹": 110}, "end": {"metals_about_the_emptied_site": "InGaZn"}, "end_over_the_start_eV": {"r²SCAN": 0.12, "HSE06": 0.24, "DD-PBE0": 0.26, "HISS": 0.45, "HSE06, relaxed": 0.25}, "barrier_eV": {"r²SCAN": 0.5, "HSE06": 0.57, "DD-PBE0": 0.59, "HISS": 0.77, "HSE06, relaxed": 0.58}, "barrier's_range_across_methods": {"eV": 0.28, "percent_of_their_mean": 46}, "zero-point_change_eV": -0.04, "other_saddles_that_slow_it": [{"over_r²SCAN's_highest_eV": {"r²SCAN": -0.07, "HSE06": -0.13, "DD-PBE0": -0.15, "HISS": -0.28}, "imaginary_wavenumber_cm⁻¹": 72, "zero-point_change_eV": -0.01, "prefactor_THz": {"100 °C": 0.94, "250 °C": 0.91, "400 °C": 0.9}}, {"over_r²SCAN's_highest_eV": {"r²SCAN": -0.08, "HSE06": -0.11, "DD-PBE0": -0.12, "HISS": -0.18}, "imaginary_wavenumber_cm⁻¹": 66, "zero-point_change_eV": -0.03, "prefactor_THz": {"100 °C": 7.2, "250 °C": 6.6, "400 °C": 6.3}}, {"over_r²SCAN's_highest_eV": {"r²SCAN": -0.1, "HSE06": -0.15, "DD-PBE0": -0.16, "HISS": -0.23}, "imaginary_wavenumber_cm⁻¹": 92, "zero-point_change_eV": -0.02, "prefactor_THz": {"100 °C": 1.2, "250 °C": 1.1, "400 °C": 1.0}}], "rates": {"100 °C": {"prefactor_THz": 7.8, "log10_of_the_rate_per_second": {"r²SCAN": 5.8, "HSE06": 5.1, "DD-PBE0": 4.8, "HISS": 2.4, "HSE06, relaxed": 4.9}, "range_in_decades": 3.4}, "250 °C": {"prefactor_THz": 6.8, "log10_of_the_rate_per_second": {"r²SCAN": 7.5, "HSE06": 7.1, "DD-PBE0": 6.9, "HISS": 5.3, "HSE06, relaxed": 7.0}, "range_in_decades": 2.1}, "400 °C": {"prefactor_THz": 6.4, "log10_of_the_rate_per_second": {"r²SCAN": 8.4, "HSE06": 8.2, "DD-PBE0": 8.1, "HISS": 6.9, "HSE06, relaxed": 8.0}, "range_in_decades": 1.5}}, "notes": ["Its rates count the other saddles given too, while the barrier and the prefactor beside them are those of r²SCAN's highest alone. A height over it is from single points at both saddles, as the search left them, with spin tested only at a narrow gap. Relaxed HSE06 takes HSE06's."]}, {"hop": "the vacancy moves", "saddles_on_the_way": 3, "at_the_highest": "a rearrangement on the way", "film's_change": {"furthest_move": "O by 2.53 Å", "move_over_0.5_Å": "5 O, 1 In and 1 Ga", "bonds_broken": "4 In–O, 1 Ga–O and 1 Zn–O", "bonds_made": "3 In–O, 1 Ga–O and 1 Zn–O"}, "saddle": {"its_unstable_mode_moves_most": "O", "moving_O's_metals": "Ga at 1.81 Å (4 O), Ga at 1.83 Å (4 O)", "atoms_within_3.5_Å_of_the_moving_O_xyz": "O 0.00 0.00 0.00; Ga -1.76 -0.28 -0.31; Ga 1.54 0.94 -0.30; O -1.77 -2.07 -0.63; In 0.45 -2.75 -0.42; In -1.11 0.79 2.51; O -2.59 -0.13 1.37; O 1.35 -2.22 1.37; O 1.07 2.77 -0.33; O 2.70 0.71 1.07; O 2.21 0.55 -1.95; O -2.80 0.85 -1.31; O 0.40 2.29 2.47", "imaginary_wavenumber_cm⁻¹": 129}, "end": {"metals_about_the_emptied_site": "InGa2"}, "end_over_the_start_eV": {"r²SCAN": -0.21, "HSE06": -0.18, "DD-PBE0": -0.17, "HISS": -0.07, "HSE06, relaxed": -0.16}, "barrier_eV": {"r²SCAN": 0.56, "HSE06": 0.63, "DD-PBE0": 0.65, "HISS": 0.8, "HSE06, relaxed": 0.65}, "barrier's_range_across_methods": {"eV": 0.24, "percent_of_their_mean": 37}, "zero-point_change_eV": -0.03, "rates": {"100 °C": {"prefactor_THz": 2.0, "log10_of_the_rate_per_second": {"r²SCAN": 4.8, "HSE06": 3.9, "DD-PBE0": 3.6, "HISS": 1.5, "HSE06, relaxed": 3.5}, "range_in_decades": 3.3}, "250 °C": {"prefactor_THz": 1.7, "log10_of_the_rate_per_second": {"r²SCAN": 6.9, "HSE06": 6.2, "DD-PBE0": 6.0, "HISS": 4.5, "HSE06, relaxed": 5.9}, "range_in_decades": 2.3}, "400 °C": {"prefactor_THz": 1.6, "log10_of_the_rate_per_second": {"r²SCAN": 8.0, "HSE06": 7.5, "DD-PBE0": 7.4, "HISS": 6.2, "HSE06, relaxed": 7.3}, "range_in_decades": 1.8}}}, {"hop": "the vacancy moves", "saddles_on_the_way": 1, "film's_change": {"furthest_move": "O by 2.41 Å", "move_over_0.5_Å": "3 O, 3 Zn and 1 In", "bonds_broken": "1 In–O and 4 Zn–O", "bonds_made": "3 In–O, 1 Ga–O and 1 Zn–O"}, "saddle": {"its_unstable_mode_moves_most": "O", "moving_O's_metals": "Zn at 1.85 Å (4 O), In at 2.10 Å (5 O)", "atoms_within_3.5_Å_of_the_moving_O_xyz": "O 0.00 0.00 0.00; Zn -0.87 -1.36 -0.90; In 0.88 -0.47 1.85; Zn -2.36 1.10 0.08; O 1.63 1.53 1.71; O -2.63 -0.41 -1.29; In 2.10 -0.68 -2.03; O 0.56 -2.51 1.57; Ga 2.67 1.52 0.12; O 1.49 2.54 -0.87; O 0.41 -1.57 -2.75; O -1.39 2.76 1.06", "imaginary_wavenumber_cm⁻¹": 176}, "end": {"metals_about_the_emptied_site": "InZn3"}, "end_over_the_start_eV": {"r²SCAN": 0.23, "HSE06": 0.41, "DD-PBE0": 0.45, "HISS": 0.7, "HSE06, relaxed": 0.43}, "barrier_eV": {"r²SCAN": 0.94, "HSE06": 1.15, "DD-PBE0": 1.2, "HISS": 1.45, "HSE06, relaxed": 1.18}, "barrier's_range_across_methods": {"eV": 0.52, "percent_of_their_mean": 43}, "zero-point_change_eV": -0.08, "rates": {"100 °C": {"prefactor_THz": 21.0, "log10_of_the_rate_per_second": {"r²SCAN": 0.6, "HSE06": -2.3, "DD-PBE0": -2.9, "HISS": -6.3, "HSE06, relaxed": -2.5}, "range_in_decades": 7.0}, "250 °C": {"prefactor_THz": 14.0, "log10_of_the_rate_per_second": {"r²SCAN": 4.1, "HSE06": 2.0, "DD-PBE0": 1.6, "HISS": -0.9, "HSE06, relaxed": 1.8}, "range_in_decades": 5.0}, "400 °C": {"prefactor_THz": 12.0, "log10_of_the_rate_per_second": {"r²SCAN": 6.1, "HSE06": 4.5, "DD-PBE0": 4.1, "HISS": 2.2, "HSE06, relaxed": 4.3}, "range_in_decades": 3.9}}}, {"hop": "the vacancy moves", "saddles_on_the_way": 1, "film's_change": {"furthest_move": "O by 1.96 Å", "move_over_0.5_Å": "2 O", "bonds_broken": "1 In–O and 1 Zn–O", "bonds_made": "1 Ga–O"}, "saddle": {"its_unstable_mode_moves_most": "O", "moving_O's_metals": "Zn at 1.88 Å (4 O), In at 1.97 Å (4 O)", "atoms_within_3.5_Å_of_the_moving_O_xyz": "O 0.00 0.00 0.00; Zn -1.74 -0.50 0.49; In 1.60 -0.03 -1.16; In 0.04 0.27 2.78; O -1.96 0.66 2.05; O -1.92 -2.37 -0.07; Ga 1.90 2.19 1.02; O -0.29 -1.77 2.52; O 2.66 -1.58 -0.40; O 3.02 1.11 0.02; O 0.66 3.19 0.09; In -0.40 -3.01 -1.23; O 2.11 -0.52 2.58; O 0.82 2.19 2.58", "imaginary_wavenumber_cm⁻¹": 116}, "end": {"metals_about_the_emptied_site": "In3"}, "end_over_the_start_eV": {"r²SCAN": 0.87, "HSE06": 0.87, "DD-PBE0": 0.87, "HISS": 0.9, "HSE06, relaxed": 0.88}, "barrier_eV": {"r²SCAN": 1.1, "HSE06": 1.17, "DD-PBE0": 1.18, "HISS": 1.22, "HSE06, relaxed": 1.17}, "barrier's_range_across_methods": {"eV": 0.12, "percent_of_their_mean": 10}, "zero-point_change_eV": -0.01, "rates": {"100 °C": {"prefactor_THz": 2.1, "log10_of_the_rate_per_second": {"r²SCAN": -2.5, "HSE06": -3.4, "DD-PBE0": -3.6, "HISS": -4.1, "HSE06, relaxed": -3.5}, "range_in_decades": 1.6}, "250 °C": {"prefactor_THz": 2.1, "log10_of_the_rate_per_second": {"r²SCAN": 1.7, "HSE06": 1.1, "DD-PBE0": 1.0, "HISS": 0.6, "HSE06, relaxed": 1.0}, "range_in_decades": 1.2}, "400 °C": {"prefactor_THz": 2.2, "log10_of_the_rate_per_second": {"r²SCAN": 4.1, "HSE06": 3.6, "DD-PBE0": 3.5, "HISS": 3.2, "HSE06, relaxed": 3.5}, "range_in_decades": 0.9}}}]}, {"charge": "0", "start": {"vacant_O_site_in_the_perfect_film": {"its_metals_(and_how_many_O_each_has)": "Ga at 1.88 Å (5 O), Zn at 1.90 Å (4 O), In at 2.05 Å (5 O)", "Bader_charge_e": -1.29, "electron's_potential_energy_over_the_mean_at_O_eV": 0.09}, "trapped_electrons": {"of_the_highest_filled_level": "In with 4 O has 27% (and gains 0.74 e), Zn with 3 O has 20% (and gains 0.37 e)", "closest_of_those_metals": "In–Zn at 2.93 Å, against 3.76 in the perfect film"}}, "search": "14 relaxations at neighbouring places, 22 NEBs and 29 saddles", "ionising": "It can give electrons to the conduction band. In r²SCAN the lowest such way found has its top 0.37 eV over the start. That is only an upper bound, and has no rate, since the band lies well over its true edge at this k-point. That way is lower than any hop that was found at this charge, so in r²SCAN it would probably ionise first.", "hops": [{"hop": "the vacancy moves", "saddles_on_the_way": 2, "film's_change": {"furthest_move": "O by 2.45 Å", "move_over_0.5_Å": "4 O, 1 Zn and 2 In", "bonds_broken": "2 In–O, 1 Ga–O and 3 Zn–O", "bonds_made": "4 In–O, 1 Ga–O and 5 Zn–O"}, "saddle": {"its_unstable_mode_moves_most": "O", "moving_O's_metals": "Zn at 1.96 Å (4 O), Zn at 2.04 Å (4 O), In at 2.12 Å (5 O)", "atoms_within_3.5_Å_of_the_moving_O_xyz": "O 0.00 0.00 0.00; Zn 1.44 -0.67 -1.14; Zn -1.89 -0.14 -0.76; In 0.31 0.07 2.10; Ga -0.93 2.50 -0.77; O -0.07 2.25 1.96; O -1.62 -1.76 -1.91; O 0.81 -0.46 -2.99; O -1.73 -0.47 2.65; O 3.28 -0.30 -0.77; O 2.63 1.95 1.01; O -3.29 -0.91 0.54", "imaginary_wavenumber_cm⁻¹": 123}, "end": {"trapped_electrons": {"of_the_highest_filled_level": "Ga with 3 O has 21% (and gains 0.73 e), Zn with 3 O has 18% (and gains 0.40 e)", "closest_of_those_metals": "Ga–Zn at 2.51 Å, against 3.14 in the perfect film"}, "metals_about_the_emptied_site": "InGaZn"}, "end_over_the_start_eV": {"r²SCAN": 0.4, "HSE06": 0.56, "DD-PBE0": 0.59, "HISS": 0.7, "HSE06, relaxed": 0.56}, "barrier_eV": {"r²SCAN": 1.04, "HSE06": 1.44, "DD-PBE0": 1.63, "HSE06, relaxed": 1.42}, "barrier's_range_across_methods": {"eV": 0.58, "percent_of_their_mean": 42}, "zero-point_change_eV": -0.11, "rates": {"100 °C": {"prefactor_THz": 1400.0, "log10_of_the_rate_per_second": {"DD-PBE0": -6.9}}, "250 °C": {"prefactor_THz": 880.0, "log10_of_the_rate_per_second": {"DD-PBE0": -0.8}}, "400 °C": {"prefactor_THz": 720.0, "log10_of_the_rate_per_second": {"DD-PBE0": 2.7}}}, "notes": ["At the saddle, in HISS, the electrons lie in the conduction band, so there is no value.", "At the saddle, in r²SCAN, HSE06 and relaxed HSE06, the highest filled level lies over the conduction edge or within 0.3 eV of it, so in a larger cell the band may take its electrons.", "At the saddle, in HISS, two electrons are unpaired, though the structure was found without spin.", "At the saddle, the program warns of gap_may_close in HISS."]}]}], "note_on_the_runs": "A run of rough relaxations has up to four, with the time of all and the steps of the longest.", "run_times": ["rough r²SCAN relaxations of a search, in our DFT code, 11 runs (167 atoms): 129 to 460 s each on 8 vCPUs (AMD EPYC).", "rough r²SCAN bands, with their saddles and descents, in our DFT code, 80 runs (167 atoms): 108 to 1,291 s each on 8 vCPUs (AMD EPYC).", "a rough r²SCAN saddle and its descents, in our DFT code, 5 runs (167 atoms): 296 to 455 s each on 4 vCPUs (AMD EPYC, AMD EPYC 9755, Intel Xeon).", "r²SCAN saddle search and single point, in our DFT code, 6 runs (167 atoms): 311 to 483 s each on 8 vCPUs (AMD EPYC, AMD EPYC 9755).", "single points in HSE06, DD-PBE0, HISS, with the search for lower states, in our DFT code, 2 runs (167 atoms): 39 s each on one H100.", "HSE06 saddle search and single point, in our DFT code (167 atoms): 30 s on one H100.", "r²SCAN relaxation and single point, in our DFT code, 5 runs (167 atoms): 203 to 357 s each on 8 vCPUs (AMD EPYC, Intel Xeon).", "HSE06 relaxation and single point, in our DFT code (167 atoms): 22 s on one H100.", "the whole cell's rough r²SCAN force constants, by finite differences, in our DFT code, 6 runs (167 atoms): 159 to 179 s each on one H200.", "the whole cell's rough r²SCAN force constants, by finite differences, in our DFT code, 4 runs (167 atoms): 158 to 215 s each on one H100.", "single points in HSE06, DD-PBE0, HISS, with the search for lower states, in our DFT code, 8 runs (167 atoms): 36 to 251 s each on one H200.", "HSE06 saddle search and single point, in our DFT code, 4 runs (167 atoms): 30 to 36 s each on one H200.", "HSE06 relaxation and single point, in our DFT code, 4 runs (167 atoms): 21 to 25 s each on one H200.", "single points in r²SCAN, HSE06, DD-PBE0, HISS, with the search for lower states, in our DFT code, 4 runs (167 atoms): 42 to 66 s each on one H100."]}